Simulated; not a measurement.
{"material": "C2/m Nb₂Se(100) on I4₁/amd TaBO₄(110)", "family": "metals on semiconductors and insulators", "design": {"substrate": "TaBO4", "film": "Nb2Se", "fit": 1}, "method": "One abrupt interface between two stoichiometric slabs in vacuum, at 0 K, with the film strained to the substrate. Indices are on the axes of each space group's standard setting. Each crystal was relaxed beforehand in r²SCAN+rVV10 in VASP. The learned potential PET-MAD ranked its faces and endings, and with D3 chose the arrangement, and but for magnetic metals and some other magnets set the film's thinning and inner displacements and each slab's far face, which DFT holds as they are. r²SCAN+rVV10 in our DFT code (PAW, 480 eV, dipole correction) relaxed up to 6 Å on each side of the interface, and the same atoms of each slab alone, for up to three pairs of endings. The values are those of the pair with the highest work of separation less the cost of its two cuts, which is the potential's less what the bare slabs gain in DFT. Band edges are those of the unstrained bulk crystals in HSE06, plus any spin–orbit shift from r²SCAN in VASP, lined up by the atoms' potentials in each slab's middle, and followed to the interface along any field there.", "check_against_measurements": {"summary": "The barriers were compared with published measurements on 249 pairs, whatever face was measured and with a pair's two barriers related by its measured gap, and were 0.45 eV off for electrons and 0.53 for holes (root mean square), with the largest misses on wide gaps. Their differences between two substrates under one metal beat predicting none, though for electrons only narrowly without the gaps of over 5 eV, but those between two metals on one substrate didn't: they were 0.44 eV off against 0.38, though 70% of those measured at 0.2 eV or more had the right sign. The works were compared with those of 62 pairs, mostly from liquid drops on ceramics or glass and then raised by 28% (the median by which the solid metals' calculated surface energies exceed their liquids' measured surface tensions), and were 0.76 J/m² too high on average, most of all on nitrides, SiC and diamond, and their differences were worse than predicting none (1.04 against 0.54 J/m²). The dipole is unchecked. Where two metals' barriers were calculated to differ by 0.65 eV or more, the measured difference was typically a third of that, so a ranking of metals is the calculation's, and may not hold in real contacts. The 25 electron barriers that were calculated at 0.6 eV or less, with 1.5 eV or more for holes, were 0.5 eV too low on average. About a fifth of the library was added after this comparison: most of its magnets, ordered alloys and semimetals, every crystal of over 24 atoms, and those with Pr, Nd or a noble gas. Eleven electron barriers with those metals, seven of them Cr's, were then 0.77 eV off, or 0.43 without Cr on BN, which was 2.2 eV too low. Three more were stopped unfinished.", "properties": {"electron barrier": {"bar": "missed, with an error in a change of substrate of 0.63 eV, against a bar of 0.40 and 1.31 for predicting no change", "least_change_taken_as_resolved": "0.65 eV"}, "hole barrier": {"bar": "missed, with an error in a change of substrate of 0.80 eV, against a bar of 0.40 and 1.71 for predicting no change", "least_change_taken_as_resolved": "0.8 eV"}}, "failed": {"a barrier's change between two metals on one substrate": "an error of 0.44 eV, against a bar of 0.40 and 0.38 for predicting no change", "work of separation": "an error in a change of 1.04 J/m², against a bar of 0.45 and 0.54 for predicting no change"}}, "known_limit": "Against measurements of liquid metals on crystals with a gap, this method's works of separation did worse than predicting no change. They are those of ideal, clean faces, and can be many times the measured ones, above all on diamond, SiC and nitrides.", "warnings": ["Nothing tests how far the two crystals would react in time, or whether this interface could be grown. Other faces, endings or oxygen contents can give very different values."], "caution": "Some of these results are doubtful; see the notes after them.", "substrate": {"formula": "TaBO4", "space_group": "I4_1/amd", "lattice_lengths_A": [6.203, 6.203, 5.486], "face": "(110)", "cells_in_the_ending": 1, "outer_planes_before_relaxing": "O₂, TaB at 0.8 Å, O₂ at 1.6 Å, O₂ at 2.2 Å", "on_the_relaxed_bare_face": "each element's outermost atom lies at a depth of 0.0 Å for O, 1.3 Å for B and 1.4 Å for Ta", "hse06_gap_eV": 5.29, "r2scan_rvv10_gap_without_spin_orbit_coupling_eV": 4.11, "spin_orbit_coupling_included": true, "bare_ionisation_energy_eV": 9.81, "bare_electron_affinity_eV": 4.52}, "film": {"formula": "Nb2Se", "space_group": "C2/m", "lattice_lengths_A": [13.995, 3.426, 9.312], "face": "(100)", "cells_in_the_ending": 1, "outer_planes_before_relaxing": "Nb₂Se, Se at 0.9 Å, Nb at 2.0 Å, Nb₂ at 2.4 Å", "on_the_relaxed_bare_face": "each element's outermost atom lies at a depth of 0.0 Å for Se and 0.2 Å for Nb", "note": "The lattice lengths are the unstrained crystal's, and the bare levels the strained film's.", "bare_work_function_eV": 4.01}, "fit": "3 cells of Nb₂Se(100) on 4 of TaBO₄(110), with [001] along [1-13], in 96.3 Å² and 264 atoms; the film is strained by +3.8% and −3.1% in the plane and −0.2% along its normal", "values": {"electron_barrier_eV": 0.77, "hole_barrier_eV": 4.53, "work_of_separation_J_per_m2": 1.11, "shortest_distance_across_A": 2.11, "interface_dipole_eV": -1.28}, "standard_errors": {}, "definitions": {"electron_barrier_eV": "The substrate's conduction edge less the Fermi level.", "hole_barrier_eV": "The Fermi level less the substrate's valence edge.", "work_of_separation_J_per_m2": "The energy to part the interface into two relaxed slabs, with the film still strained.", "shortest_distance_across_A": "The shortest distance between an atom of the substrate and one of the film.", "interface_dipole_eV": "How far joining raises the film's levels against the substrate's, from where a common vacuum level puts them."}, "search": ["the learned potential PET-MAD, with D3's dispersion, relaxed 32 placings, and has a work of separation of 1.28 J/m² for this one", "TaBO₄ ends, before relaxing and in one cell of its face, in O₂, TaB at 0.8 Å, O₂ at 1.6 Å, O₂ at 2.2 Å", "Nb₂Se ends, before relaxing and in one cell of its face, in Nb₂Se, Se at 0.9 Å, Nb at 2.0 Å, Nb₂ at 2.4 Å"], "other_endings": [], "bonding": "shortest distance across 2.11 Å (Nb–O, the film's atom first); contacts within 1.17 times their covalent radii and 0.7 Å of both atoms' shortest: Nb–O 8.3 per nm² at 2.11–2.62 Å, Nb–Ta 1.0 per nm² at 2.81 Å, Nb–B 1.0 per nm² at 2.86 Å", "structure": {"cell_A": [[0.645, 9.303, 0.0], [-10.347, 0.0, 0.0], [0.0, 0.0, 44.8]], "symbols": "O O Ta B O O O O Ta B O O O O Ta B O O O O Ta B O O O O Ta B O O O O Ta B O O O O Ta B O O O O Ta B O O O O Ta B O O O O Ta B O O O O Ta B O O O O Ta B O O O O Ta B O O O O Ta B O O O O Ta B O O O O Ta B O O O O Ta B O O O O Ta B O O O O Ta B O O O O Ta B O O O O Ta B O O O O Ta B O O O O Ta B O O O O Ta B O O O O Ta B O O O O Ta B O O O O Ta B O O O O Ta B O O O O Ta B O O O O Ta B O O O O Ta B O O O O Ta B O O Se Nb Nb Se Nb Nb Nb Nb Se Nb Nb Se Se Nb Nb Se Nb Nb Nb Nb Se Nb Nb Se Se Nb Nb Se Nb Nb Nb Nb Se Nb Nb Se Se Nb Nb Se Nb Nb Nb Nb Se Nb Nb Se Se Nb Nb Se Nb Nb Nb Nb Se Nb Nb Se Se Nb Nb Se Nb Nb Nb Nb Se Nb Nb Se", "substrate_atoms": 192, "positions_from_the_learned_potential_A": [[-1.28, 1.04, 6.96], [-6.14, 3.6, 6.95], [-2.59, 0.0, 7.94], [-6.3, 2.32, 7.69], [-2.37, 2.05, 8.58], [-5.07, 2.61, 8.59], [-3.98, 0.38, 9.29], [-3.46, 4.28, 9.29], [-3.72, 2.33, 10.04], [-5.17, 0.0, 10.08], [-5.32, 1.22, 10.85], [-2.11, 3.43, 10.84], [-4.7, 3.43, 11.46], [-2.74, 1.23, 11.46], [-6.31, 2.33, 12.24], [-2.59, 0.0, 12.24], [-6.03, 4.25, 13.03], [-1.41, 0.4, 13.03], [-2.54, 2.72, 13.65], [-4.89, 1.93, 13.65], [-5.17, 0.0, 14.44], [-3.72, 2.33, 14.44], [-3.88, 3.56, 15.22], [-3.56, 1.09, 15.22], [-0.98, 1.09, 15.84], [-6.46, 3.56, 15.84], [-2.59, 0.0, 16.63], [-6.31, 2.33, 16.63], [-2.31, 1.93, 17.41], [-5.13, 2.72, 17.41], [-4.0, 0.4, 18.04], [-3.44, 4.25, 18.04], [-3.72, 2.33, 18.82], [-5.17, 0.0, 18.82], [-5.34, 1.24, 19.61], [-2.12, 3.43, 19.63], [-4.71, 3.45, 20.24], [-2.78, 1.23, 20.29], [-6.32, 2.36, 20.99], [-1.95, 9.3, 21.03], [-6.04, 4.26, 21.84], [-1.41, 0.41, 21.81], [-2.53, 2.63, 22.68], [-4.92, 2.0, 22.4], [-5.24, 0.0, 23.08], [-3.85, 2.36, 23.35], [-3.95, 3.6, 24.17], [-4.13, 1.17, 24.26], [-3.54, 5.69, 6.96], [-8.41, 8.25, 6.95], [-4.85, 4.65, 7.94], [-8.57, 6.98, 7.69], [-4.64, 6.7, 8.58], [-7.34, 7.26, 8.59], [-6.25, 5.03, 9.29], [-5.72, 8.93, 9.29], [-5.98, 6.98, 10.04], [-7.44, 4.65, 10.08], [-7.59, 5.88, 10.85], [-4.38, 8.08, 10.84], [-6.96, 8.08, 11.46], [-5.0, 5.88, 11.46], [-8.57, 6.98, 12.24], [-4.85, 4.65, 12.24], [-8.29, 8.9, 13.03], [-3.68, 5.05, 13.03], [-4.81, 7.38, 13.65], [-7.16, 6.58, 13.65], [-7.44, 4.65, 14.44], [-5.98, 6.98, 14.44], [-6.14, 8.21, 15.22], [-5.83, 5.75, 15.22], [-3.24, 5.75, 15.84], [-8.73, 8.21, 15.84], [-4.85, 4.65, 16.63], [-8.57, 6.98, 16.63], [-4.57, 6.58, 17.41], [-7.39, 7.38, 17.41], [-6.26, 5.05, 18.04], [-5.7, 8.9, 18.04], [-5.98, 6.98, 18.82], [-7.44, 4.65, 18.82], [-7.58, 5.86, 19.62], [-4.37, 8.08, 19.65], [-6.96, 8.08, 20.22], [-4.99, 5.88, 20.28], [-8.55, 6.95, 20.98], [-4.84, 4.66, 21.06], [-8.25, 8.92, 21.8], [-3.66, 5.02, 21.87], [-4.76, 7.31, 22.48], [-7.21, 6.64, 22.5], [-7.44, 4.63, 23.2], [-5.99, 7.01, 23.28], [-5.99, 8.32, 23.99], [-5.96, 5.74, 24.05], [-6.45, 1.04, 6.96], [-0.97, 3.6, 6.95], [-7.76, 0.0, 7.94], [-1.13, 2.32, 7.69], [-7.55, 2.05, 8.58], [0.1, 2.61, 8.59], [-9.16, 0.38, 9.29], [-8.63, 4.28, 9.29], [-8.89, 2.33, 10.04], [-0.0, 0.0, 10.08], [-0.15, 1.22, 10.85], [-7.29, 3.43, 10.84], [-9.87, 3.43, 11.46], [-7.91, 1.23, 11.46], [-1.13, 2.33, 12.24], [-7.76, 0.0, 12.24], [-0.85, 4.25, 13.03], [-6.58, 0.4, 13.03], [-7.72, 2.72, 13.65], [-10.07, 1.93, 13.65], [0.0, 0.0, 14.44], [-8.89, 2.33, 14.44], [-9.05, 3.56, 15.22], [-8.74, 1.09, 15.22], [-6.15, 1.09, 15.84], [-1.29, 3.56, 15.84], [-7.76, 0.0, 16.63], [-1.13, 2.33, 16.63], [-7.48, 1.93, 17.41], [0.04, 2.72, 17.41], [-9.17, 0.4, 18.04], [-8.61, 4.25, 18.04], [-8.89, 2.33, 18.82], [0.0, 0.0, 18.82], [-0.17, 1.23, 19.63], [-7.29, 3.44, 19.63], [-9.88, 3.41, 20.25], [-7.93, 1.24, 20.24], [-1.16, 2.34, 21.01], [-7.76, 0.0, 20.96], [-0.87, 4.23, 21.81], [-6.57, 0.4, 21.74], [-7.7, 2.65, 22.55], [-10.12, 1.98, 22.44], [-10.31, 0.0, 23.07], [-8.97, 2.3, 23.27], [-9.07, 3.56, 24.09], [-8.97, 1.12, 24.14], [-8.72, 5.69, 6.96], [-3.23, 8.25, 6.95], [0.32, 4.65, 7.94], [-3.4, 6.98, 7.69], [-9.81, 6.7, 8.58], [-2.17, 7.26, 8.59], [-1.08, 5.03, 9.29], [-0.55, 8.93, 9.29], [-0.81, 6.98, 10.04], [-2.27, 4.65, 10.08], [-2.41, 5.88, 10.85], [-9.55, 8.08, 10.84], [-1.79, 8.08, 11.46], [0.17, 5.88, 11.46], [-3.4, 6.98, 12.24], [-10.02, 4.65, 12.24], [-3.12, 8.9, 13.03], [-8.85, 5.05, 13.03], [0.37, 7.38, 13.65], [-1.98, 6.58, 13.65], [-2.26, 4.65, 14.44], [-0.81, 6.98, 14.44], [-0.97, 8.21, 15.22], [-0.65, 5.75, 15.22], [-8.41, 5.75, 15.84], [-3.55, 8.21, 15.84], [-10.02, 4.65, 16.63], [-3.4, 6.98, 16.63], [-9.75, 6.58, 17.41], [-2.22, 7.38, 17.41], [-1.09, 5.05, 18.04], [-0.53, 8.9, 18.04], [-0.81, 6.98, 18.82], [-2.26, 4.65, 18.82], [-2.41, 5.87, 19.64], [-9.54, 8.08, 19.62], [-1.79, 8.08, 20.28], [0.18, 5.86, 20.23], [-3.37, 6.94, 21.05], [0.32, 4.64, 21.03], [-3.1, 8.91, 21.88], [-8.87, 5.03, 21.84], [0.4, 7.38, 22.32], [-2.01, 6.64, 22.6], [-2.21, 4.62, 23.25], [-0.69, 6.98, 23.23], [-0.59, 8.28, 24.04], [-0.45, 5.7, 23.86], [-1.52, 1.62, 37.85], [-10.07, 3.64, 37.69], [-1.3, 5.83, 37.35], [0.5, 7.84, 36.98], [-10.2, 0.91, 35.87], [-1.45, 3.25, 35.49], [-3.02, 5.57, 35.2], [-1.18, 7.92, 34.91], [-1.55, 1.02, 33.87], [-10.09, 2.96, 33.09], [-1.28, 5.27, 33.05], [-2.95, 7.26, 32.93], [-3.28, 1.28, 30.82], [-1.5, 3.26, 30.7], [-3.03, 5.57, 30.67], [-1.21, 7.49, 29.95], [-1.56, 0.59, 28.92], [-10.04, 2.97, 28.46], [-1.32, 5.2, 28.3], [-2.95, 7.58, 28.04], [-3.23, 0.67, 26.93], [-1.43, 2.74, 26.39], [-3.15, 4.85, 25.95], [-1.36, 6.85, 26.19], [-4.96, 1.62, 37.85], [-3.17, 3.64, 37.69], [-4.75, 5.83, 37.35], [-2.95, 7.84, 36.98], [-3.3, 0.91, 35.87], [-4.9, 3.25, 35.49], [-6.47, 5.57, 35.2], [-4.63, 7.92, 34.91], [-5.0, 1.02, 33.87], [-3.19, 2.96, 33.09], [-4.73, 5.27, 33.05], [-6.4, 7.26, 32.93], [-6.73, 1.28, 30.82], [-4.95, 3.26, 30.7], [-6.48, 5.57, 30.67], [-4.73, 7.51, 29.94], [-5.08, 0.64, 28.86], [-3.21, 2.95, 28.51], [-4.8, 5.24, 28.29], [-6.43, 7.57, 27.92], [-6.72, 0.73, 26.77], [-4.8, 2.63, 26.07], [-6.46, 4.97, 25.98], [-4.6, 6.99, 26.14], [-8.41, 1.62, 37.85], [-6.62, 3.64, 37.69], [-8.2, 5.83, 37.35], [-6.4, 7.84, 36.98], [-6.75, 0.91, 35.87], [-8.35, 3.25, 35.49], [-9.92, 5.57, 35.2], [-8.08, 7.92, 34.91], [-8.45, 1.02, 33.87], [-6.64, 2.96, 33.09], [-8.18, 5.27, 33.05], [0.5, 7.26, 32.93], [-10.18, 1.28, 30.82], [-8.4, 3.26, 30.7], [-9.93, 5.57, 30.67], [-8.14, 7.51, 29.92], [-8.47, 0.62, 28.83], [-6.64, 2.97, 28.45], [-8.24, 5.25, 28.2], [0.52, 7.54, 27.93], [-10.23, 0.67, 26.87], [-8.28, 2.74, 25.95], [0.26, 4.83, 25.65], [-8.21, 6.95, 25.94]], "relaxed_positions_A": [[-1.28, 1.04, 6.96], [-6.14, 3.6, 6.95], [-2.59, 0.0, 7.94], [-6.3, 2.32, 7.69], [-2.37, 2.05, 8.58], [-5.07, 2.61, 8.59], [-3.98, 0.38, 9.29], [-3.46, 4.28, 9.29], [-3.72, 2.33, 10.04], [-5.17, 0.0, 10.08], [-5.32, 1.22, 10.85], [-2.11, 3.43, 10.84], [-4.7, 3.43, 11.46], [-2.74, 1.23, 11.46], [-6.31, 2.33, 12.24], [-2.59, 0.0, 12.24], [-6.03, 4.25, 13.03], [-1.41, 0.4, 13.03], [-2.54, 2.72, 13.65], [-4.89, 1.93, 13.65], [-5.17, 0.0, 14.44], [-3.72, 2.33, 14.44], [-3.88, 3.56, 15.22], [-3.56, 1.09, 15.22], [-0.98, 1.09, 15.84], [-6.46, 3.56, 15.84], [-2.59, 0.0, 16.63], [-6.31, 2.33, 16.63], [-2.31, 1.93, 17.41], [-5.13, 2.72, 17.41], [-4.0, 0.4, 18.04], [-3.44, 4.25, 18.04], [-3.72, 2.33, 18.82], [-5.17, 0.0, 18.82], [-5.33, 1.24, 19.6], [-2.12, 3.42, 19.61], [-4.7, 3.43, 20.23], [-2.77, 1.23, 20.26], [-6.32, 2.36, 21.0], [-1.95, 9.3, 21.02], [-6.03, 4.25, 21.82], [-1.41, 0.42, 21.8], [-2.54, 2.64, 22.62], [-4.95, 2.0, 22.41], [-5.24, 0.0, 23.09], [-3.82, 2.35, 23.34], [-3.92, 3.58, 24.16], [-4.06, 1.12, 24.21], [-3.54, 5.69, 6.96], [-8.41, 8.25, 6.95], [-4.85, 4.65, 7.94], [-8.57, 6.98, 7.69], [-4.64, 6.7, 8.58], [-7.34, 7.26, 8.59], [-6.25, 5.03, 9.29], [-5.72, 8.93, 9.29], [-5.98, 6.98, 10.04], [-7.44, 4.65, 10.08], [-7.59, 5.88, 10.85], [-4.38, 8.08, 10.84], [-6.96, 8.08, 11.46], [-5.0, 5.88, 11.46], [-8.57, 6.98, 12.24], [-4.85, 4.65, 12.24], [-8.29, 8.9, 13.03], [-3.68, 5.05, 13.03], [-4.81, 7.38, 13.65], [-7.16, 6.58, 13.65], [-7.44, 4.65, 14.44], [-5.98, 6.98, 14.44], [-6.14, 8.21, 15.22], [-5.83, 5.75, 15.22], [-3.24, 5.75, 15.84], [-8.73, 8.21, 15.84], [-4.85, 4.65, 16.63], [-8.57, 6.98, 16.63], [-4.57, 6.58, 17.41], [-7.39, 7.38, 17.41], [-6.26, 5.05, 18.04], [-5.7, 8.9, 18.04], [-5.98, 6.98, 18.82], [-7.44, 4.65, 18.82], [-7.58, 5.87, 19.61], [-4.37, 8.07, 19.62], [-6.95, 8.07, 20.21], [-5.0, 5.88, 20.25], [-8.55, 6.95, 21.0], [-4.84, 4.65, 21.04], [-8.27, 8.92, 21.77], [-3.67, 5.03, 21.84], [-4.76, 7.32, 22.45], [-7.22, 6.64, 22.49], [-7.43, 4.63, 23.21], [-5.98, 7.0, 23.27], [-5.98, 8.31, 23.97], [-5.91, 5.73, 24.01], [-6.45, 1.04, 6.96], [-0.97, 3.6, 6.95], [-7.76, 0.0, 7.94], [-1.13, 2.32, 7.69], [-7.55, 2.05, 8.58], [0.1, 2.61, 8.59], [-9.16, 0.38, 9.29], [-8.63, 4.28, 9.29], [-8.89, 2.33, 10.04], [-0.0, 0.0, 10.08], [-0.15, 1.22, 10.85], [-7.29, 3.43, 10.84], [-9.87, 3.43, 11.46], [-7.91, 1.23, 11.46], [-1.13, 2.33, 12.24], [-7.76, 0.0, 12.24], [-0.85, 4.25, 13.03], [-6.58, 0.4, 13.03], [-7.72, 2.72, 13.65], [-10.07, 1.93, 13.65], [0.0, 0.0, 14.44], [-8.89, 2.33, 14.44], [-9.05, 3.56, 15.22], [-8.74, 1.09, 15.22], [-6.15, 1.09, 15.84], [-1.29, 3.56, 15.84], [-7.76, 0.0, 16.63], [-1.13, 2.33, 16.63], [-7.48, 1.93, 17.41], [0.04, 2.72, 17.41], [-9.17, 0.4, 18.04], [-8.61, 4.25, 18.04], [-8.89, 2.33, 18.82], [0.0, 0.0, 18.82], [-0.16, 1.23, 19.61], [-7.29, 3.43, 19.61], [-9.86, 3.41, 20.23], [-7.92, 1.24, 20.21], [-1.17, 2.35, 21.02], [-7.76, 0.0, 20.96], [-0.86, 4.23, 21.78], [-6.58, 0.41, 21.74], [-7.72, 2.67, 22.5], [-10.13, 1.98, 22.45], [-10.31, 0.0, 23.09], [-8.96, 2.3, 23.27], [-9.03, 3.54, 24.12], [-8.94, 1.09, 24.09], [-8.72, 5.69, 6.96], [-3.23, 8.25, 6.95], [0.32, 4.65, 7.94], [-3.4, 6.98, 7.69], [-9.81, 6.7, 8.58], [-2.17, 7.26, 8.59], [-1.08, 5.03, 9.29], [-0.55, 8.93, 9.29], [-0.81, 6.98, 10.04], [-2.27, 4.65, 10.08], [-2.41, 5.88, 10.85], [-9.55, 8.08, 10.84], [-1.79, 8.08, 11.46], [0.17, 5.88, 11.46], [-3.4, 6.98, 12.24], [-10.02, 4.65, 12.24], [-3.12, 8.9, 13.03], [-8.85, 5.05, 13.03], [0.37, 7.38, 13.65], [-1.98, 6.58, 13.65], [-2.26, 4.65, 14.44], [-0.81, 6.98, 14.44], [-0.97, 8.21, 15.22], [-0.65, 5.75, 15.22], [-8.41, 5.75, 15.84], [-3.55, 8.21, 15.84], [-10.02, 4.65, 16.63], [-3.4, 6.98, 16.63], [-9.75, 6.58, 17.41], [-2.22, 7.38, 17.41], [-1.09, 5.05, 18.04], [-0.53, 8.9, 18.04], [-0.81, 6.98, 18.82], [-2.26, 4.65, 18.82], [-2.41, 5.87, 19.62], [-9.54, 8.07, 19.6], [-1.78, 8.07, 20.26], [0.18, 5.86, 20.21], [-3.37, 6.94, 21.05], [0.32, 4.64, 21.02], [-3.11, 8.91, 21.84], [-8.87, 5.04, 21.82], [0.4, 7.38, 22.32], [-2.02, 6.64, 22.56], [-2.22, 4.63, 23.27], [-0.7, 6.98, 23.23], [-0.63, 8.27, 24.02], [-0.46, 5.7, 23.84], [-1.5, 1.64, 37.85], [-10.05, 3.66, 37.69], [-1.28, 5.86, 37.35], [0.52, 7.86, 36.98], [-10.18, 0.94, 35.87], [-1.43, 3.28, 35.49], [-3.0, 5.59, 35.2], [-1.17, 7.95, 34.91], [-1.53, 1.04, 33.87], [-10.08, 2.99, 33.09], [-1.26, 5.3, 33.05], [-2.93, 7.28, 32.93], [-3.26, 1.3, 30.82], [-1.48, 3.28, 30.7], [-3.01, 5.6, 30.67], [-1.2, 7.53, 29.95], [-1.55, 0.63, 28.89], [-10.03, 3.01, 28.45], [-1.31, 5.22, 28.34], [-2.95, 7.6, 28.02], [-3.19, 0.68, 26.9], [-1.39, 2.75, 26.37], [-3.15, 4.88, 25.91], [-1.35, 6.81, 26.19], [-4.95, 1.64, 37.85], [-3.15, 3.66, 37.69], [-4.73, 5.86, 37.35], [-2.93, 7.86, 36.98], [-3.28, 0.94, 35.87], [-4.88, 3.28, 35.49], [-6.45, 5.59, 35.2], [-4.61, 7.95, 34.91], [-4.98, 1.04, 33.87], [-3.18, 2.99, 33.09], [-4.71, 5.3, 33.05], [-6.38, 7.28, 32.93], [-6.71, 1.3, 30.82], [-4.93, 3.28, 30.7], [-6.46, 5.6, 30.67], [-4.71, 7.53, 29.94], [-5.04, 0.66, 28.83], [-3.18, 2.98, 28.49], [-4.81, 5.24, 28.28], [-6.4, 7.62, 27.9], [-6.68, 0.76, 26.75], [-4.79, 2.64, 26.07], [-6.46, 4.96, 25.94], [-4.59, 7.0, 26.11], [-8.4, 1.64, 37.85], [-6.6, 3.66, 37.69], [-8.18, 5.86, 37.35], [-6.38, 7.86, 36.98], [-6.73, 0.94, 35.87], [-8.33, 3.28, 35.49], [-9.9, 5.59, 35.2], [-8.06, 7.95, 34.91], [-8.43, 1.04, 33.87], [-6.63, 2.99, 33.09], [-8.16, 5.3, 33.05], [0.52, 7.28, 32.93], [-10.16, 1.3, 30.82], [-8.38, 3.28, 30.7], [-9.91, 5.6, 30.67], [-8.14, 7.53, 29.89], [-8.45, 0.66, 28.8], [-6.61, 2.99, 28.46], [-8.22, 5.25, 28.21], [0.53, 7.54, 27.9], [-10.2, 0.7, 26.84], [-8.26, 2.74, 26.01], [0.23, 4.83, 25.64], [-8.19, 6.95, 25.93]], "largest_force_eV_per_A": 0.039}, "notes_on_the_results": {"warnings": ["Alone, the slab of TaBO₄ has rearranged, moving an atom of O by 1.4 Å. Its bare levels are that slab's, and the work is measured against it."]}, "run_times": ["structure search with the learned potential PET-MAD and D3 (264 atoms): 956 s on 16 vCPUs (AMD EPYC).", "r²SCAN+rVV10 potentials and edges of a bulk crystal in our DFT code (12 atoms): 7 s on 16 vCPUs (AMD EPYC).", "HSE06 band edges of a bulk crystal in our DFT code (12 atoms): 8 s on 16 vCPUs (AMD EPYC).", "r²SCAN+rVV10 relaxation of a slab in our DFT code, 3 runs (72 to 264 atoms): 74 to 735 s each on 16 vCPUs (AMD EPYC).", "r²SCAN+rVV10 single point of a slab in our DFT code (264 atoms): 749 s on 60 vCPUs (Intel Xeon).", "r²SCAN+rVV10 single point of a slab in our DFT code, 2 runs (72 to 192 atoms): 78 to 183 s each on 16 vCPUs (AMD EPYC)."]}